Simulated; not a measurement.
{"series": "180° walls in monolayers of SnS's type, with Ge and X above, Pb and X below", "what_changes": "the element X", "about": "These values are gathered from the members' own records, and the series may have further members that aren't given here. A pair of members is compared in the methods that have both. The methods disagree on it if two put it in opposite orders, each by more than any stated margin, and it's otherwise too close to tell if one is within that margin. Signs are counted likewise. A percentage is null where the mean size is within the margin. Agreement between methods doesn't show that they're right.", "quantities": [{"quantity": "the lower wall's energy in the wider stripes, in meV/Å", "methods_and_checks": ["Plane-wave PAW DFT in VASP, for free-standing layers with static nuclei, each in its method's own structure. Each layer's type of structure is assumed, and it may never have been made in that form. These walls weren't checked against measurements."], "members": [{"member": "PbGeSe₂ (Ge and Se above, Pb and Se below)", "r²SCAN+rVV10": 62.47, "PBEsol": 35.95, "LDA": 34.75}, {"member": "PbGeS₂ (Ge and S above, Pb and S below)", "r²SCAN+rVV10": 70.46, "PBEsol": 42.03, "LDA": 40.76}, {"member": "PbGeTe₂ (Ge and Te above, Pb and Te below)", "r²SCAN+rVV10": 51.88, "PBEsol": 27.75, "LDA": 26.32}], "agreement": {"margin": 0.1, "all methods": {"on_each_member's_sign": {"agree": 3, "disagree": 0}, "on_each_pair's_order": {"agree": 3, "disagree": 0}}, "PBEsol against r²SCAN+rVV10": {"on_each_member's_sign": {"agree": 3, "disagree": 0}, "on_each_pair's_order": {"agree": 3, "disagree": 0}, "mean_difference": -26.4, "mean_absolute_difference_as_percent_of_the_mean_size": 42.8, "mean_absolute_difference_in_changes_between_members_as_percent_of_their_mean_size": 23.1}, "LDA against r²SCAN+rVV10": {"on_each_member's_sign": {"agree": 3, "disagree": 0}, "on_each_pair's_order": {"agree": 3, "disagree": 0}, "mean_difference": -27.7, "mean_absolute_difference_as_percent_of_the_mean_size": 44.9, "mean_absolute_difference_in_changes_between_members_as_percent_of_their_mean_size": 22.3}}}]}